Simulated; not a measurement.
{"formula": "Rb3ScSb2", "space_group": "Ibam", "property": "band gap", "method": {"name": "HSE06, without phonons or spin–orbit coupling, but for the values that name the coupling", "program": "dft", "known_error": "In our tests on 150 semiconductors to which it gave 1 to 4 eV, HSE06 missed the measured gap by 0.3 eV on average, and was up to about 1 eV too narrow in ionic ones."}, "notes": ["The change that spin–orbit coupling makes to the gap is from HSE06 made self-consistent with it."], "structure": {"cell": {"a": 8.652, "b": 16.106, "c": 7.367}, "sites": [["Rb", "4a", 0, 0, 0.25], ["Rb", "8j", 0.2131, 0.318, 0], ["Sc", "4b", 0.5, 0, 0.25], ["Sb", "8j", 0.1855, 0.5957, 0]], "relaxed_in": "r²SCAN+rVV10", "starting_structure": "a guess, made by putting other elements into another crystal's structure, and relaxing or resizing it with learned potentials"}, "values": {"band_gap_eV": 1.43, "gap_type": "direct", "valence_top_at": "Γ", "conduction_bottom_at": "Γ", "least_direct_gap_eV": 1.43, "band_gap_with_spin_orbit_eV": 1.41, "least_direct_gap_with_spin_orbit_eV": 1.41}, "ground_state": {"method": "r²SCAN+rVV10", "program": "dft", "energy_above_hull_meV_per_atom": 0, "band_gap_eV": 1.13, "band_gap_with_spin_orbit_eV": 1.11, "magnetic_order": "none"}, "run_times": {"this_property": ["HSE06 single point with band energies (12 atoms, 32 k-points, bands at 3 k-points): 34 s on 32 vCPUs (Intel Xeon).", "HSE06 single point (12 atoms, 9 k-points): 15 s on 16 vCPUs (Intel Xeon).", "HSE06+SOC single point (12 atoms, 9 k-points): 87 s on 16 vCPUs (Intel Xeon).", "Together these used 45 vCPU-minutes."]}}